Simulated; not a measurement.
{"film": "amorphous In–Ga–Zn oxide (In:Ga:Zn = 2:1:1)", "defect": "an oxygen vacancy", "series": "Oxygen vacancies in amorphous In–Ga–Zn oxide (In:Ga:Zn = 2:1:1), from site to site", "method": "Plane-wave PAW DFT in our DFT code, at the one k-point (¼, ¼, ¼) and at the film's own fixed lattice. r²SCAN found the structures, with the middle of a smooth cutoff at 330 eV in the searches and then at 540 eV. HSE06, DD-PBE0 and HISS are single points at those structures, at 510 eV. DD-PBE0 has 1/ε∞ = 0.267 of exact exchange, by the film's calculated ε∞, and HISS is a double range-separated hybrid. An even number of electrons was relaxed without spin, and then tested for a lower magnetic state in r²SCAN, but in the hybrids only at saddles with a narrow gap. \"HSE06, relaxed\" is no single point, but has each structure converged again in HSE06. At each charge DFT relaxed starting structures about the site, and for a full shell that stayed there a learned potential proposed more. The lowest form at the site was taken, which needn't be the lowest in the cell. Where hops were searched, it then settled, step by step, into any lower minimum that it reaches with its electrons kept, either over less than 0.2 eV or, if that minimum is no hop away, by a way no higher than its lowest hop. Values are for the settled form unless they say otherwise. A vacancy lies at that O site of the perfect film which is left over when all O are matched to those by the least movement, so it can move while trapped electrons stay on some of the same metals. An ionised one often settles at another site, and its main level then includes that move. Annealing, which wasn't done, would let an ionised one find lower sites and the glass close up further about it, and so raise its levels. A hop moves an O or H by over 1.5 Å to another site, or changes what an H is bonded to. It keeps any trapped electrons at every minimum and saddle on its way, and in r²SCAN has a barrier back of at least 0.15 eV. Its barrier is r²SCAN's highest saddle over the start, with no zero-point energy or correction for images. Where it has several, those within 0.1 eV of that one were tested too, and some lower ones, as where its prefactor is large. Its rate adds the waiting time over any of them that lengthens the wait by a quarter or more in some method. An untested one may still be the slowest. A rate is along that one way, and counts no time in any minimum but the start. A hop's end may fall further. A single hop may be undone, so these aren't the activation energies of diffusion. Climbing-image nudged elastic bands (NEBs) ran towards the likeliest neighbouring minima. A saddle was sought at each hump, and any that converged was relaxed down both sides, until saddles, or NEBs with no hump, joined the two ends, or a few rounds had run. The lowest hops found are given, with each sort of end in turn. Rates are from harmonic transition-state theory with quantum modes and no thermal expansion, times Skodje and Truhlar's tunnelling factor for a parabolic barrier. A prefactor is one saddle's rate divided by exp(−barrier/kT), so it includes the zero-point energy, which the barrier leaves out. Every method's rate has r²SCAN's prefactor, in which any other mode within 15 cm⁻¹ of zero counts as 15. The modes are the whole cell's, at the lower cutoff. Structures and charges are r²SCAN's. In, Ga and Zn count as bonded to O within 2.65, 2.35 and 2.5 Å, and to H within 2.45, 2.2 and 2.25. A bond to O is broken or made if it passes that by 0.15 Å on both sides. Coordinates are in Å from the O, the vacant site, the H or the middle of two H.", "film's_making": "The film is modelled by 8 cubic, periodic and stoichiometric cells of 171 atoms, with no surface and no hydrogen of their own. A learned potential cooled each from a melt, at 10 K/ps from 1,900 to 700 K, at no pressure. r²SCAN relaxed the cells to zero pressure, though a cube keeps a shear stress of about 1 GPa, and aged them: it put a vacancy (neutral, and +2) or a proton at each O, or a hydride beside each metal atom, relaxed, undid that and relaxed again, and kept any form that was over 0.04 eV lower with no O–O or metal–metal bond. A wider search can still find lower ones. A sputtered or ALD film isn't made so, and its structure may differ.", "known_errors": "At 34 sites r²SCAN's search was repeated with twice the effort and another seed. Of their 50 lowest barriers, 37 stayed within 0.05 eV. The rest moved by a median of 24%, and three several-fold, mostly as the defect began in another form. At the full cutoff and with opposite finite differences, 12 hops' r²SCAN prefactors moved by 0.08 of a decade (root mean square; 20%), but the harmonic approximation itself wasn't tested. Converged again in cells eight times as large, in r²SCAN at the lower cutoff, 61 barriers moved by 0.10 eV (root mean square; 12% of their mean), and most where the defect rearranges the film widely. Nine more had saddles whose filled level lay over r²SCAN's conduction edge or within 0.3 eV of it, and at least four of those ionised. Even with their electrons kept at the defect, the nine fell by 25% on average (17% in HSE06 at those structures), and two by over 75%. At the same structures, 31 r²SCAN barriers differed in VASP by 0.05 eV (root mean square; 6%). Against the RPA at the same structures, 36 barriers of defects with H were on average 12% lower in r²SCAN, and 7 to 8% in HSE06 and DD-PBE0, while HISS's scattered by 12%. For 24 of bare vacancies, the root mean square difference was 5% in HSE06 and DD-PBE0, 10% in r²SCAN and 14% in HISS. ", "lab_check": "We found no measured barrier or rate that is known to be this defect's, so these values are unchecked. Models of films' anneals and transistors' drift that were built on like calculations have missed their tests against measurements.", "cell": {"atoms": "In36 Ga18 Zn18 O99", "side_Å": 13.11, "film's_density_g/cm³": 6.1}, "site": "cell 7, site 90 (InGa2), an O that was chosen at random, apart from its cell's others", "charges": [{"charge": "+2", "start": {"vacant_O_site_in_the_perfect_film": {"its_metals_(and_how_many_O_each_has)": "Ga at 1.86 Å (4 O), Ga at 1.90 Å (4 O), In at 2.05 Å (5 O)", "Bader_charge_e": -1.3, "electron's_potential_energy_over_the_mean_at_O_eV": -0.27}}, "search": "12 relaxations at neighbouring places, 20 NEBs and 24 saddles", "hops": [{"hop": "the vacancy moves", "saddles_on_the_way": 3, "at_the_highest": "a rearrangement on the way", "film's_change": {"furthest_move": "O by 2.15 Å", "move_over_0.5_Å": "4 O, 3 Ga, 1 Zn and 2 In", "bonds_broken": "4 In–O, 3 Ga–O and 2 Zn–O", "bonds_made": "2 In–O, 3 Ga–O and 2 Zn–O"}, "saddle": {"its_unstable_mode_moves_most": "Ga", "moving_O's_metals": "Zn at 1.93 Å (4 O), In at 2.08 Å (5 O), In at 2.14 Å (6 O)", "atoms_within_3.5_Å_of_the_moving_O_xyz": "O 0.00 0.00 0.00; Zn -1.81 -0.65 -0.20; In 2.05 -0.36 0.06; In -0.25 1.66 1.33; O 1.85 1.58 1.33; Ga 0.44 1.93 -1.99; O -0.90 0.03 2.66; O 2.05 1.33 -1.45; O -1.62 -1.77 -1.72; O 0.20 2.98 -0.53; Ga -0.88 -1.81 2.45; O -1.89 -2.39 0.97", "imaginary_wavenumber_cm⁻¹": 107}, "end": {"metals_about_the_emptied_site": "InGaZn"}, "end_over_the_start_eV": {"r²SCAN": 0.09, "HSE06": -0.01, "DD-PBE0": -0.04, "HISS": -0.26, "HSE06, relaxed": 0.01}, "barrier_eV": {"r²SCAN": 0.61, "HSE06": 0.63, "DD-PBE0": 0.63, "HISS": 0.65, "HSE06, relaxed": 0.65}, "barrier's_range_across_methods": {"eV": 0.04, "percent_of_their_mean": 7}, "zero-point_change_eV": 0.0, "rates": {"100 °C": {"prefactor_THz": 1.8, "log10_of_the_rate_per_second": {"r²SCAN": 4.0, "HSE06": 3.8, "DD-PBE0": 3.8, "HISS": 3.4, "HSE06, relaxed": 3.5}, "range_in_decades": 0.6}, "250 °C": {"prefactor_THz": 1.8, "log10_of_the_rate_per_second": {"r²SCAN": 6.4, "HSE06": 6.2, "DD-PBE0": 6.2, "HISS": 6.0, "HSE06, relaxed": 6.0}, "range_in_decades": 0.4}, "400 °C": {"prefactor_THz": 1.8, "log10_of_the_rate_per_second": {"r²SCAN": 7.7, "HSE06": 7.5, "DD-PBE0": 7.5, "HISS": 7.4, "HSE06, relaxed": 7.4}, "range_in_decades": 0.3}}}, {"hop": "the vacancy moves", "saddles_on_the_way": 2, "at_the_highest": "a rearrangement on the way", "film's_change": {"furthest_move": "O by 2.16 Å", "move_over_0.5_Å": "2 O, 2 Ga, 2 Zn and 1 In", "bonds_broken": "3 In–O, 1 Ga–O and 2 Zn–O", "bonds_made": "3 In–O, 1 Ga–O and 2 Zn–O"}, "saddle": {"its_unstable_mode_moves_most": "Ga", "moving_O's_metals": "Ga at 1.80 Å (4 O), In at 2.09 Å (5 O)", "atoms_within_3.5_Å_of_the_moving_O_xyz": "O 0.00 0.00 0.00; Ga -1.55 0.44 0.79; In 1.09 1.52 -0.93; Ga 0.74 -1.71 -1.57; O 1.50 -2.28 -0.03; O -2.86 -0.11 -0.44; O -0.99 2.45 -1.49; O 1.11 -0.42 -2.83; O -1.70 2.23 1.27; O 2.86 1.28 0.29; O -0.89 -2.33 -2.05", "imaginary_wavenumber_cm⁻¹": 88}, "end": {"metals_about_the_emptied_site": "InGaZn"}, "end_over_the_start_eV": {"r²SCAN": 0.47, "HSE06": 0.49, "DD-PBE0": 0.49, "HISS": 0.47, "HSE06, relaxed": 0.51}, "barrier_eV": {"r²SCAN": 0.7, "HSE06": 0.75, "DD-PBE0": 0.76, "HISS": 0.81, "HSE06, relaxed": 0.76}, "barrier's_range_across_methods": {"eV": 0.11, "percent_of_their_mean": 15}, "zero-point_change_eV": -0.03, "other_saddles_that_slow_it": [{"over_r²SCAN's_highest_eV": {"r²SCAN": -0.06, "HSE06": -0.08, "DD-PBE0": -0.08, "HISS": -0.07}, "imaginary_wavenumber_cm⁻¹": 120, "zero-point_change_eV": -0.02, "prefactor_THz": {"100 °C": 14.0, "250 °C": 13.0, "400 °C": 13.0}}], "rates": {"100 °C": {"prefactor_THz": 11.0, "log10_of_the_rate_per_second": {"r²SCAN": 3.5, "HSE06": 2.9, "DD-PBE0": 2.8, "HISS": 2.0, "HSE06, relaxed": 2.8}, "range_in_decades": 1.5}, "250 °C": {"prefactor_THz": 10.0, "log10_of_the_rate_per_second": {"r²SCAN": 6.2, "HSE06": 5.7, "DD-PBE0": 5.7, "HISS": 5.1, "HSE06, relaxed": 5.7}, "range_in_decades": 1.1}, "400 °C": {"prefactor_THz": 10.0, "log10_of_the_rate_per_second": {"r²SCAN": 7.7, "HSE06": 7.3, "DD-PBE0": 7.3, "HISS": 6.8, "HSE06, relaxed": 7.3}, "range_in_decades": 0.8}}, "notes": ["Its rates count the other saddle given too, while the barrier and the prefactor beside them are those of r²SCAN's highest alone. A height over it is from single points at both saddles, as the search left them, with spin tested only at a narrow gap. Relaxed HSE06 takes HSE06's."]}, {"hop": "the vacancy moves", "saddles_on_the_way": 2, "at_the_highest": "a rearrangement on the way", "film's_change": {"furthest_move": "O by 2.13 Å", "move_over_0.5_Å": "4 O, 2 Ga and 1 Zn", "bonds_broken": "3 In–O, 2 Ga–O and 2 Zn–O", "bonds_made": "4 In–O, 3 Ga–O and 2 Zn–O"}, "saddle": {"its_unstable_mode_moves_most": "O", "moving_O's_metals": "Ga at 1.82 Å (4 O), In at 2.07 Å (5 O)", "atoms_within_3.5_Å_of_the_moving_O_xyz": "O 0.00 0.00 0.00; Ga 0.05 -1.12 -1.44; In 0.59 1.93 -0.49; Ga -2.19 0.61 1.62; O -1.15 -0.46 2.55; O 0.56 -0.04 -2.80; O 2.34 1.82 0.73; O -1.52 -1.92 -1.88; O 1.33 -2.55 -1.33; In 2.62 -1.80 0.32; Zn -0.24 -2.19 2.33; O -1.46 2.80 -0.99; O -3.31 0.20 0.16", "imaginary_wavenumber_cm⁻¹": 85}, "end": {"metals_about_the_emptied_site": "InGaZn"}, "end_over_the_start_eV": {"r²SCAN": 0.33, "HSE06": 0.37, "DD-PBE0": 0.37, "HISS": 0.42, "HSE06, relaxed": 0.39}, "barrier_eV": {"r²SCAN": 0.72, "HSE06": 0.69, "DD-PBE0": 0.69, "HISS": 0.71, "HSE06, relaxed": 0.72}, "barrier's_range_across_methods": {"eV": 0.03, "percent_of_their_mean": 5}, "zero-point_change_eV": 0.02, "rates": {"100 °C": {"prefactor_THz": 0.62, "log10_of_the_rate_per_second": {"r²SCAN": 2.0, "HSE06": 2.4, "DD-PBE0": 2.4, "HISS": 2.2, "HSE06, relaxed": 2.1}, "range_in_decades": 0.4}, "250 °C": {"prefactor_THz": 0.67, "log10_of_the_rate_per_second": {"r²SCAN": 4.8, "HSE06": 5.1, "DD-PBE0": 5.2, "HISS": 5.0, "HSE06, relaxed": 4.9}, "range_in_decades": 0.3}, "400 °C": {"prefactor_THz": 0.7, "log10_of_the_rate_per_second": {"r²SCAN": 6.4, "HSE06": 6.6, "DD-PBE0": 6.7, "HISS": 6.5, "HSE06, relaxed": 6.5}, "range_in_decades": 0.2}}}]}, {"charge": "0", "start": {"vacant_O_site_in_the_perfect_film": {"its_metals_(and_how_many_O_each_has)": "Ga at 1.86 Å (4 O), Ga at 1.90 Å (4 O), In at 2.05 Å (5 O)", "Bader_charge_e": -1.3, "electron's_potential_energy_over_the_mean_at_O_eV": -0.27}, "trapped_electrons": {"of_the_highest_filled_level": "In with 3 O has 20% (and gains 0.69 e), Ga with 3 O has 16% (and gains 0.47 e)", "closest_of_those_metals": "In–Ga at 2.71 Å, against 3.48 in the perfect film"}}, "search": "13 relaxations at neighbouring places, 17 NEBs and 20 saddles", "ionising": "It can give electrons to the conduction band. In r²SCAN the lowest such way found has its top 0.22 eV over the start. That is only an upper bound, and has no rate, since the band lies well over its true edge at this k-point. That way is lower than any hop that was found at this charge, so in r²SCAN it would probably ionise first.", "hops": [{"hop": "the vacancy moves", "saddles_on_the_way": 2, "film's_change": {"furthest_move": "O by 3.37 Å", "move_over_0.5_Å": "3 O, 1 Ga, 2 In and 1 Zn", "bonds_broken": "1 In–O, 2 Ga–O and 3 Zn–O", "bonds_made": "2 In–O, 2 Ga–O and 1 Zn–O"}, "saddle": {"its_unstable_mode_moves_most": "O", "moving_O's_metals": "Ga at 1.98 Å (4 O), Zn at 2.00 Å (4 O), Zn at 2.04 Å (4 O)", "atoms_within_3.5_Å_of_the_moving_O_xyz": "O 0.00 0.00 0.00; Ga 1.49 -1.27 0.22; Zn -1.30 -1.53 0.06; Zn -1.42 1.24 0.78; O -1.86 -0.55 1.75; O 0.34 -2.64 -0.24; In 2.42 1.37 0.67; O 2.42 -1.00 -1.34; O -0.55 2.89 0.46; Ga -0.76 -0.19 3.26", "imaginary_wavenumber_cm⁻¹": 155}, "end": {"trapped_electrons": {"of_the_highest_filled_level": "Ga with 4 O has 14% (and gains 0.56 e), Zn with 3 O has 14% (and gains 0.36 e), Zn with 3 O has 13% (and gains 0.30 e)", "closest_of_those_metals": "Zn–Zn at 2.55 Å, against 2.89 in the perfect film"}, "metals_about_the_emptied_site": "GaZn2"}, "end_over_the_start_eV": {"r²SCAN": 0.16, "HSE06": 0.23, "DD-PBE0": 0.23, "HISS": 0.27, "HSE06, relaxed": 0.24}, "barrier_eV": {"r²SCAN": 2.98, "HSE06": 3.41, "DD-PBE0": 3.56, "HISS": 4.1, "HSE06, relaxed": 3.42}, "barrier's_range_across_methods": {"eV": 1.12, "percent_of_their_mean": 32}, "zero-point_change_eV": -0.11, "rates": {"100 °C": {"prefactor_THz": 680.0, "log10_of_the_rate_per_second": {"DD-PBE0": -33.3}}, "250 °C": {"prefactor_THz": 460.0, "log10_of_the_rate_per_second": {"DD-PBE0": -19.7}}, "400 °C": {"prefactor_THz": 390.0, "log10_of_the_rate_per_second": {"DD-PBE0": -12.1}}}, "notes": ["At the saddle, in r²SCAN, HSE06, HISS and relaxed HSE06, the highest filled level lies over the conduction edge or within 0.3 eV of it, so in a larger cell the band may take its electrons.", "At the saddle, in HISS, two electrons are unpaired, though the structure was found without spin.", "At the saddle, the program warns of gap_may_close in HISS."]}]}], "note_on_the_runs": "A run of rough relaxations has up to four, with the time of all and the steps of the longest.", "run_times": ["rough r²SCAN relaxations of a search, in our DFT code, 7 runs (170 atoms): 58 to 494 s each on 8 vCPUs (AMD EPYC).", "rough r²SCAN bands, with their saddles and descents, in our DFT code, 37 runs (170 atoms): 176 to 2,019 s each on 8 vCPUs (AMD EPYC, Intel Xeon).", "r²SCAN saddle search and single point, in our DFT code, 4 runs (170 atoms): 300 to 1,288 s each on 8 vCPUs (AMD EPYC, Intel Xeon).", "single points in HSE06, DD-PBE0, HISS, with the search for lower states, in our DFT code, 8 runs (170 atoms): 38 to 369 s each on one H200.", "HSE06 saddle search and single point, in our DFT code (170 atoms): 32 s on one H100.", "r²SCAN relaxation and single point, in our DFT code, 5 runs (170 atoms): 244 to 450 s each on 8 vCPUs (AMD EPYC).", "HSE06 relaxation and single point, in our DFT code, 4 runs (170 atoms): 21 to 32 s each on one H200.", "the whole cell's rough r²SCAN force constants, by finite differences, in our DFT code, 6 runs (170 atoms): 169 to 199 s each on one H200.", "HSE06 saddle search and single point, in our DFT code, 3 runs (170 atoms): 30 to 37 s each on one H200.", "the whole cell's rough r²SCAN force constants, by finite differences, in our DFT code (170 atoms): 181 s on one H100.", "single points in r²SCAN, HSE06, DD-PBE0, HISS, with the search for lower states, in our DFT code, 2 runs (170 atoms): 40 to 42 s each on one H100."]}